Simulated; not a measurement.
{"formula": "LaNi4P12", "space_group": "Im-3", "property": "plasma frequency and Fermi velocity", "method": {"name": "r²SCAN", "program": "The DFT code and BoltzTraP2 26.3.1", "known_error": "In our tests on 28 metals, its plasma frequencies missed the measured ones by 13% in the median and were mostly too high, most of all in the magnets Fe and FeSn, at 1.7 and 2.6 times the measured."}, "notes": ["BoltzTraP2 interpolated the bands from 924 irreducible k-points. The sums over the Fermi surface are at 300 K, without spin–orbit coupling. The plasma frequency is Drude's, unscreened. All electrons are taken to have one mean free path λ, which isn't calculated. Correlations that make electrons heavier are left out."], "values": {"plasma_frequency_eV": 3.3, "rms_fermi_velocity_1e5_m_per_s": 3.26, "resistivity_times_mean_free_path_1e-16_ohm_m2": 15.9}, "structure": {"cell": {"a": 7.915}, "sites": [["La", "2a", 0, 0, 0], ["Ni", "8c", 0.25, 0.25, 0.25], ["P", "24g", 0, 0.1434, 0.3595]], "relaxed_in": "r²SCAN", "starting_structure": "a guess, made by putting other elements into another crystal's structure, and relaxing or resizing it with learned potentials"}, "ground_state": {"method": "r²SCAN", "program": "dft", "energy_above_hull_meV_per_atom": 115, "magnetic_order": "none"}, "notes_on_the_results": {"notes": ["On their own k-mesh, these sums have 0.57 states per eV and atom at the Fermi level."]}, "run_times": {"this_property": ["r²SCAN single point with band energies (17 atoms, 6×6×6 k-mesh, bands at 24 k-points): 15 s on 4 vCPUs (Intel Xeon).", "r²SCAN single point with band energies, 8 runs (17 atoms, 6×6×6 k-mesh): from 5 s (bands at 57 k-points) to 56 s (bands at 320 k-points) on 16 vCPUs, summing to 4.2 min.", "BoltzTraP2, band interpolation and Boltzmann transport, 5 runs (17 atoms): from 2 s (6 bands, 24 irreducible k-points) to 9 s (7 bands, 924 irreducible k-points) on 4 vCPUs (Intel Xeon), summing to 20 s.", "Together these used 69 vCPU-minutes."]}}